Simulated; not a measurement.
{"formula": "LiPTeO5", "space_group": "P-1", "property": "orbital make-up of the electronic states", "method": {"name": "r²SCAN, with Löwdin's projections of the states", "program": "our DFT code", "known_error": "In our tests on 61 crystals, our DFT code and VASP agreed within 0.05 eV on a centre and 1 point on a share nine times in ten, but another choice of orbitals often changes a share by 10 to 60% of itself, and typically moves a centre by 0.1 eV, or by 0.3 for an early metal's d and 0.7 for a metal's p."}, "notes": ["Our DFT code projects the states on free atoms' orbitals, made orthogonal by Löwdin's method, and our own script averages over energy, so counts and shares are approximate.", "A shell's centre is the mean energy of the middle 80% of its filled states, over all its element's atoms, and its marks are the means around their 10% and 90% points. Its count includes its share of the bonds, so a formally empty shell has one too.", "What a shell has below the lowest energy that is counted, as in the 2s bands of N, O and F, is left out, so its count can be short.", "Energies are from the valence-band top, and states are counted down to −12 eV, or −17 for Te 5s. A shell may have gaps between its marks, so its centre is a mean and needn't be a level. Weight in a distant band can pull a mark far out, and the centre too.", "The shares of the highest filled and the lowest empty state are means over any states that are degenerate with them. Those within 0.3 eV can differ, since a flatter band nearby can outweigh that state.", "The rest of the states lies in shells that aren't named, such as most elements' outer s, or in no orbital, as between the atoms. Most metals' empty p shells aren't projected on, so their neighbours' counts and shares take in part of that weight.", "These states are calculated without spin–orbit coupling, which would split Te 5p.", "The remaining notes are on the crystal's structure and ground state.", "The gap in r²SCAN is typically 20 to 30% too narrow, by our tests."], "caution": "The crystal's structure or ground state is in some doubt; see the notes after the results.", "structure": {"cell": {"a": 5.225, "b": 6.551, "c": 7.081, "alpha": 101.68, "beta": 108.05, "gamma": 111.32}, "sites": [["Li", "2i", 0.1404, 0.3969, 0.1142], ["P", "2i", 0.2035, 0.3683, 0.6993], ["Te", "2i", 0.4243, 0.9432, 0.7565], ["O", "2i", 0.0094, 0.6322, 0.198], ["O", "2i", 0.0376, 0.2393, 0.4551], ["O", "2i", 0.2266, 0.8944, 0.9436], ["O", "2i", 0.4048, 0.2578, 0.7955], ["O", "2i", 0.4458, 0.6184, 0.7436]], "relaxed_in": "r²SCAN", "starting_structure": "a guess, made by putting other elements into another crystal's structure, and relaxing or resizing it with learned potentials"}, "values": {"filled_shells": {"P 3p": {"electrons_per_atom": 1.1, "centre_eV": -5.38, "lower_mark_eV": -7.7, "upper_mark_eV": -2.9}, "Te 5s": {"electrons_per_atom": 1.5, "centre_eV": -8.52, "lower_mark_eV": -12.1, "upper_mark_eV": -0.8}, "Te 5p": {"electrons_per_atom": 1.8, "centre_eV": -4.97, "lower_mark_eV": -8.3, "upper_mark_eV": -1.0}, "O 2p": {"electrons_per_atom": 5.0, "centre_eV": -3.15, "lower_mark_eV": -7.0, "upper_mark_eV": -1.0}}, "shares_within_0.3_eV_of_the_valence_band_top_percent": {"O 2p": 72, "Te 5p": 13, "Te 5s": 12, "the rest": 3}, "shares_within_0.3_eV_of_the_conduction_band_bottom_percent": {"Te 5p": 57, "O 2p": 17, "Te 5s": 4, "P 3p": 2, "the rest": 20}, "shares_of_the_highest_filled_state_percent": {"O 2p": 66, "Te 5p": 19, "Te 5s": 12, "the rest": 3}, "shares_of_the_lowest_empty_state_percent": {"Te 5p": 58, "O 2p": 15, "Te 5s": 3, "P 3p": 2, "the rest": 21}}, "ground_state": {"method": "r²SCAN", "program": "our DFT code", "energy_above_hull_meV_per_atom": 0, "magnetic_order": "none"}, "notes_on_the_results": {"notes": ["The remaining notes are on the crystal's structure and ground state.", "Learned potentials relaxed some other structures of this formula and put them higher, and DFT didn't calculate them, so one may still be lower."]}, "run_times": {"this_property": ["Our DFT code, r²SCAN single point with density of states (16 atoms, 120 k-points, 1,170-point k-mesh for the density of states): 28 s on 16 vCPUs (AMD EPYC)."]}}